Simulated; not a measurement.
{"property": "local vibrational modes of a defect", "host": "silicon", "formula": "Si", "defect": "Sn on a site of Si paired with an interstitial F", "symbol": "Sn_Si–F_i", "charge": "-1", "space_group_of_the_host": "Fd-3m", "series": ["Local modes of an interstitial F paired with another defect, in silicon", "Local modes of Sn_Si–F_i in silicon, by charge", "Local modes of Sn_Si–F_i(-1) across hosts"], "method": "Every value is calculated by DFT, and not measured, in the plane-wave PAW program VASP 6.6.1, and is in the meta-GGA r²SCAN unless it's under another method's name. The cell has 216 sites, on the lattice of r²SCAN in our DFT code, with one mean-value k-point, a cutoff of 500 eV and the PAW files F_GW_new, Si and Sn_d. Its charge has a uniform background, and its forces no correction for that. Each run began with a rough one in PBEsol, from neutral atoms, whose mismatch in charge can set off a BRMIX warning there. The form and spin that it starts from were the lowest at this charge in HSE06, in a search of many sites, shapes and spins in our DFT code, on an earlier build, in which this charge is stable for some Fermi levels. That leaves out states whose carrier spreads into the host's bands. Such a search misses a lower form in about 4% of cases. r²SCAN relaxed that start, and moved the light atom (F#1) by ±0.02 Å along three axes. The other force constants began as the perfect supercell's in r²SCAN, with guessed springs for new bonds. Those that a local mode needs were then calculated, by further moves along it, until at least 95% of it lay along calculated moves. That analysis is by our own code. To compare methods, r²SCAN, the screened hybrid HSE06 and the GGAs PBEsol and RPBE were each set to relax the defect in a cell of 64 sites with one k-point, and to move one light atom there along its stiffest axis. All keep that one lattice. Each method's own would change its values. There is no dispersion term, spin–orbit coupling, temperature or zero-point expansion of the lattice.", "lab_check": "For modes of heavier atoms, r²SCAN passed a check against 45 measured lines in semiconductors, with none in an oxide. It found no mode for one. Its harmonic values of the rest were 2.0% off on average and 9% at worst, and its changes between defects in one host were 8% off, with the right sign in 269 of the 270 that were over 3%. HSE06 was about 2% off, and PBEsol and RPBE 3 to 4% too low. Over both H and heavier atoms, 45 isotope shifts were 4.6% off. Most of the measured lines were read in abstracts, reviews and tables, and no mode in a gap of the host's bands was among them.", "known_error": "In four defects in silicon, a 2×2×2 k-mesh changed the local modes in this cell by at most 1.3%. But it changed the two of H beside Pt by 6% and 25%, and H beside Ag didn't converge on it, so a defect with a deep level and a soft bond can be much further off. Harder PAW files at 950 eV changed 115 defects' modes by 0.5% on average and 7% at most. Moving every atom changed three defects' by at most 0.2%. A mode near a band's edge can count as local in one cell and not in another, and one can be missed if it's weakly localised, above all in a gap, or if it lies mostly on a displaced neighbour. Under 1,000 cm⁻¹ HSE06's values, which come from its forces, are now and then rough. ", "definitions": "A local mode here lies outside the perfect crystal's phonon bands (over 1% above their top, or in a gap and 2.5% clear of them), and has at least 30% of its kinetic energy on the light atoms and their neighbours. The defect's other atoms may have modes of their own, which are given apart, and only where they were calculated and lie over 2% above the bands. The point group is that of the atoms within about 3 Å of the defect, to 0.05 Å. Modes that it makes degenerate are given as one, at their mean, since the cell's shape and its k-points can split them, and can lower the point group too. Wavenumbers are harmonic unless they're called anharmonic, and are for each element's commonest isotope. Whether a mode shows in infrared absorption or Raman scattering isn't calculated. A light atom's force constants and own wavenumbers are with every other atom held, along its three principal axes, and aren't lines of a spectrum. Its quartiles are those of the wavenumbers among which its kinetic energy along that axis is shared once all atoms move. Inside the host's bands these are rough, since they rest mostly on the perfect crystal's force constants, and are no sharp lines. A small v is a vacancy.", "structure_in_r²SCAN": {"shape": "One F lies between the sites, with 1 Si at 1.81 Å. One Sn lies on a 4-fold site of Si, with 4 Si at 2.55 to 2.61 Å. Those two atoms are 4.43 Å apart.", "point_group": "C3v", "atoms_Å": {"F#1": "0.000 0.000 0.000", "Si#2": "1.046 1.049 -1.047", "Sn#3": "2.553 2.557 -2.556"}, "largest_force_left_eV/Å": 0.003}, "electrons_in_r²SCAN": {"net_spin_μB": 0, "least_gap_within_one_spin_at_the_k_point_eV": 1.09, "energies_of_other_net_spins_above_it_unrelaxed_with_64_sites_and_one_k_point_eV": {"2 μB": 1.26}}, "top_of_the_host's_phonon_bands_in_r²SCAN": "519 cm⁻¹, from the force constants of a perfect cell of 216 sites.", "local_modes": "In r²SCAN none was found about F#1, whose motion is shared among the host's own modes, or only weakly localised.", "light_atoms_in_r²SCAN": [{"atom": "F#1", "neighbours_Å": {"Si#2": 1.814}, "principal_axes": [{"axis": "-0.57 -0.56 0.60", "force_constant_eV/Å²": 7.75, "own_wavenumber_cm⁻¹": 333, "quartiles_cm⁻¹": [280, 310, 340]}, {"axis": "0.56 0.27 0.78", "force_constant_eV/Å²": 4.35, "own_wavenumber_cm⁻¹": 249, "quartiles_cm⁻¹": [200, 260, 260]}, {"axis": "-0.60 0.78 0.16", "force_constant_eV/Å²": 4.25, "own_wavenumber_cm⁻¹": 247, "quartiles_cm⁻¹": [200, 260, 260]}]}], "own_wavenumber_of_F#1_along_its_stiffest_axis": {"by_method_with_64_sites_and_one_k_point_cm⁻¹": {"r²SCAN": 345, "HSE06": 344, "PBEsol": 315, "RPBE": 296}, "methods'_range_as_%_of_their_mean": 15.2}, "bonds_by_method_with_64_sites_and_one_k_point_Å": {"F#1–Si#2": {"r²SCAN": 1.804, "HSE06": 1.804, "PBEsol": 1.836, "RPBE": 1.864}}, "host_crystal": {"primitive_cell_Å": ["0.0000 2.7221 -2.7221", "-2.7221 -2.7221 0.0000", "0.0000 2.7221 2.7221"], "supercell_matrices": {"216 sites": [[-3, -6, -3], [-3, 0, 3], [-3, 0, -3]], "64 sites": [[-2, -4, -2], [-2, 0, 2], [-2, 0, -2]]}}, "run_times": ["r²SCAN relaxation, force constants and local modes, in VASP, in the main cell (217 atoms): 2,379 s on 32 vCPUs (AMD EPYC).", "r²SCAN relaxation and displacements, in VASP, in the small cell (65 atoms): 285 s on 16 vCPUs (AMD EPYC).", "HSE06 relaxation and displacements, in VASP, in the small cell (65 atoms): 465 s on 16 vCPUs (AMD EPYC).", "PBEsol relaxation and displacements, in VASP, in the small cell (65 atoms): 269 s on 16 vCPUs (Intel Xeon).", "RPBE relaxation and displacements, in VASP, in the small cell (65 atoms): 130 s on 16 vCPUs (AMD EPYC).", "r²SCAN single point at another spin, in VASP, in the small cell (65 atoms): 147 s on 16 vCPUs (AMD EPYC)."]}